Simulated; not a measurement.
{"series": "Single impacts of Ar on a monolayer of WS₂, along the normal, aimed at a point 0.1 Å from the highest W atom", "what_changes": "the impact's energy", "about": "These values are gathered from the members' own records, and the series may have further members that aren't given here. A pair of members is compared in the methods that have both. The methods disagree on it if two put it in opposite orders, each by more than any stated margin, and it's otherwise too close to tell if one is within that margin. Signs are counted likewise. A percentage is null where the mean size is within the margin. Agreement between methods doesn't show that they're right.", "quantities": [{"quantity": "the share of its energy that the projectile takes away, in %", "methods_and_checks": ["Each value is from one trajectory of a neutral atom into a slab at rest, by Born–Oppenheimer dynamics in VASP in the functional that is named. It hasn't been checked against measurements. The periodic cells are small, which can change what leaves and the damage. Such cells were tested against much larger ones with Ar, on a learned potential. Where either cell lost an atom off its top, both lost as many in about 70%. The counts of broken bonds differed by 28% of their mean. Bonds are judged by distance."], "members": [{"member": "15 eV", "note": "In r²SCAN: The Ar is reflected, and keeps 5.40 eV (36.0% of its energy). Nothing else leaves within 525 fs. No bond is left broken or new.", "r²SCAN": 36.0}, {"member": "25 eV", "note": "In r²SCAN: The Ar is reflected, and keeps 6.78 eV (27.1% of its energy). Nothing else leaves within 703 fs. An atom was still fast at the end, so the slab wasn't relaxed. Its own record lists a doubt.", "r²SCAN": 27.1}, {"member": "35 eV", "note": "In r²SCAN: The Ar is reflected, and keeps 10.04 eV (28.7% of its energy). Knocked out through the back: WS₃. Once relaxed, the slab's remaining atoms are within 0.4 Å of their places, and no bond between them is broken or new.", "r²SCAN": 28.7}, {"member": "50 eV", "note": "In r²SCAN: The Ar is reflected, and keeps 16.41 eV (32.8% of its energy). Knocked out through the back: WS. Once relaxed, the slab's remaining atoms are within 0.8 Å of their places, and no bond between them is broken or new. Its own record lists a doubt.", "r²SCAN": 32.8}]}, {"quantity": "the projectile's greatest depth beneath the host's highest atom, in Å", "methods_and_checks": ["Each value is from one trajectory of a neutral atom into a slab at rest, by Born–Oppenheimer dynamics in VASP in the functional that is named. It hasn't been checked against measurements."], "members": [{"member": "15 eV", "r²SCAN": -0.68}, {"member": "25 eV", "note": "Its own record lists a doubt.", "r²SCAN": -0.22}, {"member": "35 eV", "r²SCAN": 0.0}, {"member": "50 eV", "note": "Its own record lists a doubt.", "r²SCAN": 0.18}]}, {"quantity": "the greatest kinetic energy of any of the slab's atoms, in eV", "methods_and_checks": ["Each value is from one trajectory of a neutral atom into a slab at rest, by Born–Oppenheimer dynamics in VASP in the functional that is named. It hasn't been checked against measurements."], "members": [{"member": "15 eV", "r²SCAN": 2.22}, {"member": "25 eV", "note": "Its own record lists a doubt.", "r²SCAN": 4.03}, {"member": "35 eV", "r²SCAN": 6.41}, {"member": "50 eV", "note": "Its own record lists a doubt.", "r²SCAN": 14.32}]}, {"quantity": "the potential energy at the step with the greatest force on the projectile, in eV", "methods_and_checks": ["Single points in VASP on structures from one r²SCAN trajectory for each member, counted from the slab at rest and the projectile far away. All the methods share those structures, and what an impact leaves is partly chance, so their agreement doesn't make a jump between members a trend. No such energy has been checked against a measurement."], "members": [{"member": "15 eV", "r²SCAN": 9.35, "r²SCAN+rVV10": 9.17, "PBEsol": 8.43, "RPBE": 9.71, "HSE06": 9.25}, {"member": "25 eV", "note": "Its own record lists a doubt.", "r²SCAN": 18.36, "r²SCAN+rVV10": 18.16, "PBEsol": 16.94, "RPBE": 18.96}, {"member": "35 eV", "r²SCAN": 26.02, "r²SCAN+rVV10": 25.81, "PBEsol": 24.36, "RPBE": 26.6}, {"member": "50 eV", "note": "Its own record lists a doubt.", "r²SCAN": 38.83, "r²SCAN+rVV10": 38.63, "PBEsol": 36.99, "RPBE": 39.42}], "agreement": {"margin": 0.2, "all methods": {"on_each_member's_sign": {"agree": 4, "disagree": 0}, "on_each_pair's_order": {"agree": 6, "disagree": 0}}, "r²SCAN+rVV10 against r²SCAN": {"on_each_member's_sign": {"agree": 4, "disagree": 0}, "on_each_pair's_order": {"agree": 6, "disagree": 0}, "mean_difference": -0.197, "mean_absolute_difference_as_percent_of_the_mean_size": 0.9, "mean_absolute_difference_in_changes_between_members_as_percent_of_their_mean_size": 0.1}, "PBEsol against r²SCAN": {"on_each_member's_sign": {"agree": 4, "disagree": 0}, "on_each_pair's_order": {"agree": 6, "disagree": 0}, "mean_difference": -1.46, "mean_absolute_difference_as_percent_of_the_mean_size": 6.3, "mean_absolute_difference_in_changes_between_members_as_percent_of_their_mean_size": 3.1}, "RPBE against r²SCAN": {"on_each_member's_sign": {"agree": 4, "disagree": 0}, "on_each_pair's_order": {"agree": 6, "disagree": 0}, "mean_difference": 0.533, "mean_absolute_difference_as_percent_of_the_mean_size": 2.3, "mean_absolute_difference_in_changes_between_members_as_percent_of_their_mean_size": 0.8}}}, {"quantity": "the lasting energy of the relaxed slab and of all that left it, in eV", "methods_and_checks": ["Single points in VASP on structures from one r²SCAN trajectory for each member, counted from the slab at rest and the projectile far away. All the methods share those structures, and what an impact leaves is partly chance, so their agreement doesn't make a jump between members a trend. No such energy has been checked against a measurement. The periodic cells are small, which can change what leaves and the damage. Such cells were tested against much larger ones with Ar, on a learned potential. Where either cell lost an atom off its top, both lost as many in about 70%. The counts of broken bonds differed by 28% of their mean. Bonds are judged by distance."], "members": [{"member": "15 eV", "note": "No bond is left broken or new."}, {"member": "25 eV", "note": "An atom was still fast at the end, so the slab wasn't relaxed. Its own record lists a doubt."}, {"member": "35 eV", "note": "One k-point couples the damage to its periodic images, so each method's value includes +0.04 eV, by which a shifted 2×2 mesh changes r²SCAN's on the same structures.", "r²SCAN": 12.32, "r²SCAN+rVV10": 13.27, "PBEsol": 13.29, "RPBE": 10.12}, {"member": "50 eV", "note": "One k-point couples the damage to its periodic images, so each method's value includes +0.08 eV, by which a shifted 2×2 mesh changes r²SCAN's on the same structures. Its own record lists a doubt.", "r²SCAN": 14.23, "r²SCAN+rVV10": 14.81, "PBEsol": 15.36, "RPBE": 12.92}], "agreement": {"margin": 0.3, "all methods": {"on_each_member's_sign": {"agree": 2, "disagree": 0}, "on_each_pair's_order": {"agree": 1, "disagree": 0}}, "r²SCAN+rVV10 against r²SCAN": {"on_each_member's_sign": {"agree": 2, "disagree": 0}, "on_each_pair's_order": {"agree": 1, "disagree": 0}, "mean_difference": 0.765, "mean_absolute_difference_as_percent_of_the_mean_size": 5.8, "mean_absolute_difference_in_changes_between_members_as_percent_of_their_mean_size": 19.4}, "PBEsol against r²SCAN": {"on_each_member's_sign": {"agree": 2, "disagree": 0}, "on_each_pair's_order": {"agree": 1, "disagree": 0}, "mean_difference": 1.05, "mean_absolute_difference_as_percent_of_the_mean_size": 7.9, "mean_absolute_difference_in_changes_between_members_as_percent_of_their_mean_size": 8.4}, "RPBE against r²SCAN": {"on_each_member's_sign": {"agree": 2, "disagree": 0}, "on_each_pair's_order": {"agree": 1, "disagree": 0}, "mean_difference": -1.76, "mean_absolute_difference_as_percent_of_the_mean_size": 13.2, "mean_absolute_difference_in_changes_between_members_as_percent_of_their_mean_size": 46.6}}}]}